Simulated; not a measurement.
{"series": "Selective deposition: Mo(NtBu)₂(NMe₂)₂ [bis(tert-butylimido)bis(dimethylamido)molybdenum] on a layer of each inhibitor on amorphous SiO₂ with 4.1 OH per nm²", "what_changes": "the inhibitor", "about": "These values are gathered from the members' own records, and the series may have further members that aren't given here. A pair of members is compared in the methods that have both. The methods disagree on it if two put it in opposite orders, each by more than any stated margin, and it's otherwise too close to tell if one is within that margin. Signs are counted likewise. A percentage is null where the mean size is within the margin. Agreement between methods doesn't show that they're right.", "quantities": [{"quantity": "the whole precursor's adsorption energy on the full layer, in eV", "methods_and_checks": ["Plane-wave PAW DFT on slabs in the DFT code. Learned potentials proposed the structures, r²SCAN+rVV10 converged them, and any other method is a single point on those. Energies have no zero-point terms. Each member has the fastest of its searched reactions, by transition-state theory at 250 °C and 10 Pa, so the sort can change along the series. A product can fall back until its by-product leaves, or until a further step uses it up, which is assumed to take a second. An H atom that splits off an arriving molecule on a metal is assumed not to return. The layer is one packing in a small periodic cell, on an ideal slab, and a missing molecule repeats in every cell. A real layer has a range of gaps, and boundaries and dirt, and can spread aside to make room. A co-reactant can also change it, as by hydrolysing a silane's remaining ligands. So these numbers don't say whether a real film grows. No barrier in a layer has been checked against a measurement. Forty cases on layers were searched again, from another seed and with twice the effort. In r²SCAN+rVV10, 76 bound states moved by 0.06 eV on average (5% of the binding), and three were lower by 0.2 to 0.9 eV. 126 reactions' tops moved by 0.15 eV (13% of their mean distance from the gas's level): 12 were lower by 0.2 to 1.3 eV, and 14 higher by 0.2 to 1.0. So the fastest rate at 250 °C moved over a hundredfold on 17 of 75 faces. Both searches share their potentials and their rules for sites, and can miss the same path. These are calculated steps on ideal slabs, and no forecast of whether or where a film grows, even where the methods agree. A rule that we built on such steps called 22 of 50 published cases of selective deposition rightly (44%), where always saying “no selectivity” gets 25."], "members": [{"member": "AcOH [acetic acid]", "r²SCAN+rVV10": -0.88, "rev-vdW-DF2": -0.77, "optB88-vdW": -1.18, "HSE06-D3(BJ)": -0.93, "ωB97M-V": -0.97}, {"member": "BuPO₃H₂ [butylphosphonic acid]", "r²SCAN+rVV10": -0.94, "rev-vdW-DF2": -0.87, "optB88-vdW": -1.36, "HSE06-D3(BJ)": -0.99, "ωB97M-V": -1.07}, {"member": "Si(nPr)(OMe)₃ [trimethoxy(propyl)silane]", "r²SCAN+rVV10": -0.82, "rev-vdW-DF2": -0.69, "optB88-vdW": -1.12, "HSE06-D3(BJ)": -0.81, "ωB97M-V": -0.96}, {"member": "SiMe₂(NMe₂)₂ [bis(dimethylamino)dimethylsilane]", "r²SCAN+rVV10": -0.79, "rev-vdW-DF2": -0.73, "optB88-vdW": -1.14, "HSE06-D3(BJ)": -0.87, "ωB97M-V": -0.9}, {"member": "SiMe₃(NMe₂) [(dimethylamino)trimethylsilane]", "r²SCAN+rVV10": -0.67, "rev-vdW-DF2": -0.54, "optB88-vdW": -1.01, "HSE06-D3(BJ)": -0.73, "ωB97M-V": -0.83}], "agreement": {"margin": 0.1, "all methods": {"on_each_member's_sign": {"agree": 5, "disagree": 0}, "on_each_pair's_order": {"agree": 4, "disagree": 0, "too_close_to_tell": 6}}, "rev-vdW-DF2 against r²SCAN+rVV10": {"on_each_member's_sign": {"agree": 5, "disagree": 0}, "on_each_pair's_order": {"agree": 6, "disagree": 0, "too_close_to_tell": 4}, "mean_difference": 0.1, "mean_absolute_difference_as_percent_of_the_mean_size": 12.2, "mean_absolute_difference_in_changes_between_members_as_percent_of_their_mean_size": 31.7}, "optB88-vdW against r²SCAN+rVV10": {"on_each_member's_sign": {"agree": 5, "disagree": 0}, "on_each_pair's_order": {"agree": 6, "disagree": 0, "too_close_to_tell": 4}, "mean_difference": -0.342, "mean_absolute_difference_as_percent_of_the_mean_size": 41.7, "mean_absolute_difference_in_changes_between_members_as_percent_of_their_mean_size": 46.0}, "HSE06-D3(BJ) against r²SCAN+rVV10": {"on_each_member's_sign": {"agree": 5, "disagree": 0}, "on_each_pair's_order": {"agree": 5, "disagree": 0, "too_close_to_tell": 5}, "mean_difference": -0.046, "mean_absolute_difference_as_percent_of_the_mean_size": 6.1, "mean_absolute_difference_in_changes_between_members_as_percent_of_their_mean_size": 30.2}, "ωB97M-V against r²SCAN+rVV10": {"on_each_member's_sign": {"agree": 5, "disagree": 0}, "on_each_pair's_order": {"agree": 5, "disagree": 0, "too_close_to_tell": 5}, "mean_difference": -0.126, "mean_absolute_difference_as_percent_of_the_mean_size": 15.4, "mean_absolute_difference_in_changes_between_members_as_percent_of_their_mean_size": 27.0}}}, {"quantity": "the energy of the fastest reaction's top on the full layer, from the reactants, in eV", "methods_and_checks": ["Plane-wave PAW DFT on slabs in the DFT code. Learned potentials proposed the structures, r²SCAN+rVV10 converged them, and any other method is a single point on those. Energies have no zero-point terms. Each member has the fastest of its searched reactions, by transition-state theory at 250 °C and 10 Pa, so the sort can change along the series. A product can fall back until its by-product leaves, or until a further step uses it up, which is assumed to take a second. An H atom that splits off an arriving molecule on a metal is assumed not to return. The layer is one packing in a small periodic cell, on an ideal slab, and a missing molecule repeats in every cell. A real layer has a range of gaps, and boundaries and dirt, and can spread aside to make room. A co-reactant can also change it, as by hydrolysing a silane's remaining ligands. So these numbers don't say whether a real film grows. No barrier in a layer has been checked against a measurement. Forty cases on layers were searched again, from another seed and with twice the effort. In r²SCAN+rVV10, 76 bound states moved by 0.06 eV on average (5% of the binding), and three were lower by 0.2 to 0.9 eV. 126 reactions' tops moved by 0.15 eV (13% of their mean distance from the gas's level): 12 were lower by 0.2 to 1.3 eV, and 14 higher by 0.2 to 1.0. So the fastest rate at 250 °C moved over a hundredfold on 17 of 75 faces. Both searches share their potentials and their rules for sites, and can miss the same path. These are calculated steps on ideal slabs, and no forecast of whether or where a film grows, even where the methods agree. A rule that we built on such steps called 22 of 50 published cases of selective deposition rightly (44%), where always saying “no selectivity” gets 25."], "members": [{"member": "AcOH [acetic acid]", "note": "O–H* + Mo(NtBu)₂(NMe₂)₂ → O–Mo(NtBu)₂(NMe₂)* + HNMe₂.", "r²SCAN+rVV10": -0.28, "rev-vdW-DF2": -0.08, "optB88-vdW": -0.48, "HSE06-D3(BJ)": -0.14, "ωB97M-V": -0.3}, {"member": "BuPO₃H₂ [butylphosphonic acid]", "note": "[C₄H₉O₃P]H* + Mo(NtBu)₂(NMe₂)₂ → [C₄H₉O₃P]Mo(NtBu)₂(NMe₂)* + HNMe₂, where the inhibitor's group is in square brackets. Its top is a constrained structure, and no saddle.", "r²SCAN+rVV10": -0.99, "rev-vdW-DF2": -0.86, "optB88-vdW": -1.35, "HSE06-D3(BJ)": -0.97, "ωB97M-V": -1.07}, {"member": "Si(nPr)(OMe)₃ [trimethoxy(propyl)silane]", "note": "O–[C₅H₁₃O₂Si]* + Mo(NtBu)₂(NMe₂)₂ → O–Mo(NtBu)₂(NMe₂)* + [C₅H₁₃O₂Si]NMe₂, where the inhibitor's group is in square brackets. Its top is a constrained structure, and no saddle.", "r²SCAN+rVV10": 3.91, "rev-vdW-DF2": 4.33, "optB88-vdW": 3.79, "HSE06-D3(BJ)": 4.3, "ωB97M-V": 3.55}, {"member": "SiMe₂(NMe₂)₂ [bis(dimethylamino)dimethylsilane]", "note": "O–H* + Mo(NtBu)₂(NMe₂)₂ → O–Mo(NtBu)₂(NMe₂)* + HNMe₂. Its top is a constrained structure, and no saddle.", "r²SCAN+rVV10": 0.04, "rev-vdW-DF2": 0.33, "optB88-vdW": -0.17, "HSE06-D3(BJ)": 0.17, "ωB97M-V": -0.18}, {"member": "SiMe₃(NMe₂) [(dimethylamino)trimethylsilane]", "note": "O–H* + Mo(NtBu)₂(NMe₂)₂ → O–Mo(NtBu)₂(NMe₂)* + HNMe₂.", "r²SCAN+rVV10": 1.43, "rev-vdW-DF2": 1.69, "optB88-vdW": 1.11, "HSE06-D3(BJ)": 1.57, "ωB97M-V": 1.17}], "agreement": {"margin": 0.1, "all methods": {"on_each_member's_sign": {"agree": 3, "disagree": 1, "too_close_to_tell": 1}, "on_each_pair's_order": {"agree": 10, "disagree": 0}}, "rev-vdW-DF2 against r²SCAN+rVV10": {"on_each_member's_sign": {"agree": 3, "disagree": 0, "too_close_to_tell": 2}, "on_each_pair's_order": {"agree": 10, "disagree": 0}, "mean_difference": 0.26, "mean_absolute_difference_as_percent_of_the_mean_size": 19.5, "mean_absolute_difference_in_changes_between_members_as_percent_of_their_mean_size": 5.8}, "optB88-vdW against r²SCAN+rVV10": {"on_each_member's_sign": {"agree": 4, "disagree": 0, "too_close_to_tell": 1}, "on_each_pair's_order": {"agree": 10, "disagree": 0}, "mean_difference": -0.242, "mean_absolute_difference_as_percent_of_the_mean_size": 18.2, "mean_absolute_difference_in_changes_between_members_as_percent_of_their_mean_size": 5.2}, "HSE06-D3(BJ) against r²SCAN+rVV10": {"on_each_member's_sign": {"agree": 4, "disagree": 0, "too_close_to_tell": 1}, "on_each_pair's_order": {"agree": 10, "disagree": 0}, "mean_difference": 0.164, "mean_absolute_difference_as_percent_of_the_mean_size": 12.3, "mean_absolute_difference_in_changes_between_members_as_percent_of_their_mean_size": 6.5}, "ωB97M-V against r²SCAN+rVV10": {"on_each_member's_sign": {"agree": 4, "disagree": 0, "too_close_to_tell": 1}, "on_each_pair's_order": {"agree": 10, "disagree": 0}, "mean_difference": -0.188, "mean_absolute_difference_as_percent_of_the_mean_size": 14.1, "mean_absolute_difference_in_changes_between_members_as_percent_of_their_mean_size": 7.5}}}, {"quantity": "the whole precursor's adsorption energy on the layer with one molecule missing, in eV", "methods_and_checks": ["Plane-wave PAW DFT on slabs in the DFT code. Learned potentials proposed the structures, r²SCAN+rVV10 converged them, and any other method is a single point on those. Energies have no zero-point terms. Each member has the fastest of its searched reactions, by transition-state theory at 250 °C and 10 Pa, so the sort can change along the series. A product can fall back until its by-product leaves, or until a further step uses it up, which is assumed to take a second. An H atom that splits off an arriving molecule on a metal is assumed not to return. The layer is one packing in a small periodic cell, on an ideal slab, and a missing molecule repeats in every cell. A real layer has a range of gaps, and boundaries and dirt, and can spread aside to make room. A co-reactant can also change it, as by hydrolysing a silane's remaining ligands. So these numbers don't say whether a real film grows. No barrier in a layer has been checked against a measurement. Forty cases on layers were searched again, from another seed and with twice the effort. In r²SCAN+rVV10, 76 bound states moved by 0.06 eV on average (5% of the binding), and three were lower by 0.2 to 0.9 eV. 126 reactions' tops moved by 0.15 eV (13% of their mean distance from the gas's level): 12 were lower by 0.2 to 1.3 eV, and 14 higher by 0.2 to 1.0. So the fastest rate at 250 °C moved over a hundredfold on 17 of 75 faces. Both searches share their potentials and their rules for sites, and can miss the same path. These are calculated steps on ideal slabs, and no forecast of whether or where a film grows, even where the methods agree. A rule that we built on such steps called 22 of 50 published cases of selective deposition rightly (44%), where always saying “no selectivity” gets 25."], "members": [{"member": "AcOH [acetic acid]", "r²SCAN+rVV10": -0.95, "rev-vdW-DF2": -0.81, "optB88-vdW": -1.3, "HSE06-D3(BJ)": -1.03, "ωB97M-V": -1.06}, {"member": "BuPO₃H₂ [butylphosphonic acid]", "r²SCAN+rVV10": -1.0, "rev-vdW-DF2": -0.96, "optB88-vdW": -1.58, "HSE06-D3(BJ)": -1.08, "ωB97M-V": -1.21}, {"member": "Si(nPr)(OMe)₃ [trimethoxy(propyl)silane]", "r²SCAN+rVV10": -0.98, "rev-vdW-DF2": -0.85, "optB88-vdW": -1.36, "HSE06-D3(BJ)": -1.0, "ωB97M-V": -1.09}, {"member": "SiMe₂(NMe₂)₂ [bis(dimethylamino)dimethylsilane]", "r²SCAN+rVV10": -0.89, "rev-vdW-DF2": -0.82, "optB88-vdW": -1.27, "HSE06-D3(BJ)": -1.0, "ωB97M-V": -1.0}, {"member": "SiMe₃(NMe₂) [(dimethylamino)trimethylsilane]", "r²SCAN+rVV10": -0.75, "rev-vdW-DF2": -0.65, "optB88-vdW": -1.05, "HSE06-D3(BJ)": -0.84, "ωB97M-V": -0.86}], "agreement": {"margin": 0.1, "all methods": {"on_each_member's_sign": {"agree": 5, "disagree": 0}, "on_each_pair's_order": {"agree": 4, "disagree": 0, "too_close_to_tell": 6}}, "rev-vdW-DF2 against r²SCAN+rVV10": {"on_each_member's_sign": {"agree": 5, "disagree": 0}, "on_each_pair's_order": {"agree": 5, "disagree": 0, "too_close_to_tell": 5}, "mean_difference": 0.096, "mean_absolute_difference_as_percent_of_the_mean_size": 10.5, "mean_absolute_difference_in_changes_between_members_as_percent_of_their_mean_size": 44.1}, "optB88-vdW against r²SCAN+rVV10": {"on_each_member's_sign": {"agree": 5, "disagree": 0}, "on_each_pair's_order": {"agree": 5, "disagree": 0, "too_close_to_tell": 5}, "mean_difference": -0.398, "mean_absolute_difference_as_percent_of_the_mean_size": 43.5, "mean_absolute_difference_in_changes_between_members_as_percent_of_their_mean_size": 100.0}, "HSE06-D3(BJ) against r²SCAN+rVV10": {"on_each_member's_sign": {"agree": 5, "disagree": 0}, "on_each_pair's_order": {"agree": 4, "disagree": 0, "too_close_to_tell": 6}, "mean_difference": -0.076, "mean_absolute_difference_as_percent_of_the_mean_size": 8.3, "mean_absolute_difference_in_changes_between_members_as_percent_of_their_mean_size": 32.2}, "ωB97M-V against r²SCAN+rVV10": {"on_each_member's_sign": {"agree": 5, "disagree": 0}, "on_each_pair's_order": {"agree": 5, "disagree": 0, "too_close_to_tell": 5}, "mean_difference": -0.13, "mean_absolute_difference_as_percent_of_the_mean_size": 14.2, "mean_absolute_difference_in_changes_between_members_as_percent_of_their_mean_size": 33.9}}}, {"quantity": "the energy of the fastest reaction's top on the layer with one molecule missing, from the reactants, in eV", "methods_and_checks": ["Plane-wave PAW DFT on slabs in the DFT code. Learned potentials proposed the structures, r²SCAN+rVV10 converged them, and any other method is a single point on those. Energies have no zero-point terms. Each member has the fastest of its searched reactions, by transition-state theory at 250 °C and 10 Pa, so the sort can change along the series. A product can fall back until its by-product leaves, or until a further step uses it up, which is assumed to take a second. An H atom that splits off an arriving molecule on a metal is assumed not to return. The layer is one packing in a small periodic cell, on an ideal slab, and a missing molecule repeats in every cell. A real layer has a range of gaps, and boundaries and dirt, and can spread aside to make room. A co-reactant can also change it, as by hydrolysing a silane's remaining ligands. So these numbers don't say whether a real film grows. No barrier in a layer has been checked against a measurement. Forty cases on layers were searched again, from another seed and with twice the effort. In r²SCAN+rVV10, 76 bound states moved by 0.06 eV on average (5% of the binding), and three were lower by 0.2 to 0.9 eV. 126 reactions' tops moved by 0.15 eV (13% of their mean distance from the gas's level): 12 were lower by 0.2 to 1.3 eV, and 14 higher by 0.2 to 1.0. So the fastest rate at 250 °C moved over a hundredfold on 17 of 75 faces. Both searches share their potentials and their rules for sites, and can miss the same path. These are calculated steps on ideal slabs, and no forecast of whether or where a film grows, even where the methods agree. A rule that we built on such steps called 22 of 50 published cases of selective deposition rightly (44%), where always saying “no selectivity” gets 25."], "members": [{"member": "AcOH [acetic acid]", "note": "O–H* + Mo(NtBu)₂(NMe₂)₂ → O–Mo(NtBu)₂(NMe₂)* + HNMe₂.", "r²SCAN+rVV10": -0.82, "rev-vdW-DF2": -0.76, "optB88-vdW": -1.21, "HSE06-D3(BJ)": -0.85, "ωB97M-V": -0.8}, {"member": "BuPO₃H₂ [butylphosphonic acid]", "note": "[C₄H₉O₃P]H* + Mo(NtBu)₂(NMe₂)₂ → [C₄H₉O₃P]Mo(NtBu)₂(NMe₂)* + HNMe₂, where the inhibitor's group is in square brackets. Its top is a constrained structure, and no saddle.", "r²SCAN+rVV10": -0.62, "rev-vdW-DF2": -0.52, "optB88-vdW": -1.14, "HSE06-D3(BJ)": -0.67, "ωB97M-V": -0.82}, {"member": "Si(nPr)(OMe)₃ [trimethoxy(propyl)silane]", "note": "O–H* + Mo(NtBu)₂(NMe₂)₂ → O–Mo(NtBu)₂(NMe₂)* + HNMe₂.", "r²SCAN+rVV10": -0.22, "rev-vdW-DF2": 0.01, "optB88-vdW": -0.6, "HSE06-D3(BJ)": -0.13, "ωB97M-V": -0.4}, {"member": "SiMe₂(NMe₂)₂ [bis(dimethylamino)dimethylsilane]", "note": "O–H* + Mo(NtBu)₂(NMe₂)₂ → O–Mo(NtBu)₂(NMe₂)* + HNMe₂. Its top is a constrained structure, and no saddle.", "r²SCAN+rVV10": -0.5, "rev-vdW-DF2": -0.32, "optB88-vdW": -0.86, "HSE06-D3(BJ)": -0.57, "ωB97M-V": -0.66}, {"member": "SiMe₃(NMe₂) [(dimethylamino)trimethylsilane]", "note": "O–H* + Mo(NtBu)₂(NMe₂)₂ → O–Mo(NtBu)₂(NMe₂)* + HNMe₂.", "r²SCAN+rVV10": -0.64, "rev-vdW-DF2": -0.46, "optB88-vdW": -0.96, "HSE06-D3(BJ)": -0.65, "ωB97M-V": -0.79}], "agreement": {"margin": 0.1, "all methods": {"on_each_member's_sign": {"agree": 4, "disagree": 0, "too_close_to_tell": 1}, "on_each_pair's_order": {"agree": 5, "disagree": 0, "too_close_to_tell": 5}}, "rev-vdW-DF2 against r²SCAN+rVV10": {"on_each_member's_sign": {"agree": 4, "disagree": 0, "too_close_to_tell": 1}, "on_each_pair's_order": {"agree": 9, "disagree": 0, "too_close_to_tell": 1}, "mean_difference": 0.15, "mean_absolute_difference_as_percent_of_the_mean_size": 26.8, "mean_absolute_difference_in_changes_between_members_as_percent_of_their_mean_size": 31.3}, "optB88-vdW against r²SCAN+rVV10": {"on_each_member's_sign": {"agree": 5, "disagree": 0}, "on_each_pair's_order": {"agree": 7, "disagree": 0, "too_close_to_tell": 3}, "mean_difference": -0.394, "mean_absolute_difference_as_percent_of_the_mean_size": 70.4, "mean_absolute_difference_in_changes_between_members_as_percent_of_their_mean_size": 32.1}, "HSE06-D3(BJ) against r²SCAN+rVV10": {"on_each_member's_sign": {"agree": 5, "disagree": 0}, "on_each_pair's_order": {"agree": 7, "disagree": 0, "too_close_to_tell": 3}, "mean_difference": -0.014, "mean_absolute_difference_as_percent_of_the_mean_size": 8.9, "mean_absolute_difference_in_changes_between_members_as_percent_of_their_mean_size": 26.9}, "ωB97M-V against r²SCAN+rVV10": {"on_each_member's_sign": {"agree": 5, "disagree": 0}, "on_each_pair's_order": {"agree": 7, "disagree": 0, "too_close_to_tell": 3}, "mean_difference": -0.134, "mean_absolute_difference_as_percent_of_the_mean_size": 25.4, "mean_absolute_difference_in_changes_between_members_as_percent_of_their_mean_size": 35.1}}}]}